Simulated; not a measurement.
{"material": "Fm-3m Pd(100) on F-43m TiPtSn(100)", "family": "metals on semiconductors and insulators", "design": {"substrate": "TiPtSn", "film": "Pd", "fit": 1}, "method": "One abrupt interface between two stoichiometric slabs in vacuum, at 0 K, with the film strained to the substrate. Indices are on the axes of each space group's standard setting. Each crystal was relaxed beforehand in r²SCAN+rVV10 in VASP. The learned potential PET-MAD ranked its faces and endings, and with D3 chose the arrangement, and but for magnetic metals and some other magnets set the film's thinning and inner displacements and each slab's far face, which DFT holds as they are. r²SCAN+rVV10 in our DFT code (PAW, 480 eV, dipole correction) relaxed up to 6 Å on each side of the interface, and the same atoms of each slab alone, for up to three pairs of endings. The values are those of the pair with the highest work of separation less the cost of its two cuts, which is the potential's less what the bare slabs gain in DFT. Band edges are those of the unstrained bulk crystals in HSE06, plus any spin–orbit shift from r²SCAN in VASP, lined up by the atoms' potentials in each slab's middle, and followed to the interface along any field there.", "check_against_measurements": {"summary": "The barriers were compared with published measurements on 249 pairs, whatever face was measured and with a pair's two barriers related by its measured gap, and were 0.45 eV off for electrons and 0.53 for holes (root mean square), with the largest misses on wide gaps. Their differences between two substrates under one metal beat predicting none, though for electrons only narrowly without the gaps of over 5 eV, but those between two metals on one substrate didn't: they were 0.44 eV off against 0.38, though 70% of those measured at 0.2 eV or more had the right sign. The works were compared with those of 62 pairs, mostly from liquid drops on ceramics or glass and then raised by 28% (the median by which the solid metals' calculated surface energies exceed their liquids' measured surface tensions), and were 0.76 J/m² too high on average, most of all on nitrides, SiC and diamond, and their differences were worse than predicting none (1.04 against 0.54 J/m²). The dipole is unchecked. Where two metals' barriers were calculated to differ by 0.65 eV or more, the measured difference was typically a third of that, so a ranking of metals is the calculation's, and may not hold in real contacts. The 25 electron barriers that were calculated at 0.6 eV or less, with 1.5 eV or more for holes, were 0.5 eV too low on average. About a fifth of the library was added after this comparison: most of its magnets, ordered alloys and semimetals, every crystal of over 24 atoms, and those with Pr, Nd or a noble gas. Eleven electron barriers with those metals, seven of them Cr's, were then 0.77 eV off, or 0.43 without Cr on BN, which was 2.2 eV too low. Three more were stopped unfinished.", "properties": {"electron barrier": {"bar": "missed, with an error in a change of substrate of 0.63 eV, against a bar of 0.40 and 1.31 for predicting no change", "least_change_taken_as_resolved": "0.65 eV"}, "hole barrier": {"bar": "missed, with an error in a change of substrate of 0.80 eV, against a bar of 0.40 and 1.71 for predicting no change", "least_change_taken_as_resolved": "0.8 eV"}}, "failed": {"a barrier's change between two metals on one substrate": "an error of 0.44 eV, against a bar of 0.40 and 0.38 for predicting no change", "work of separation": "an error in a change of 1.04 J/m², against a bar of 0.45 and 0.54 for predicting no change"}}, "known_limit": "Against measurements of liquid metals on crystals with a gap, this method's works of separation did worse than predicting no change. They are those of ideal, clean faces, and can be many times the measured ones, above all on diamond, SiC and nitrides. Our DFT code often warns that a k-mesh, which is shifted off Γ, lacks the crystal's symmetry. For 107 bulk crystals with that warning, the HSE06 gaps were within 0.1 eV of VASP's. Its effect on the slabs is untested.", "warnings": ["Nothing tests how far the two crystals would react in time, or whether this interface could be grown. Other faces, endings or oxygen contents can give very different values."], "caution": "Some of these results are doubtful; see the notes after them.", "substrate": {"formula": "TiPtSn", "space_group": "F-43m", "lattice_lengths_A": [6.178, 6.178, 6.178], "face": "(100)", "cells_in_the_ending": 2, "outer_planes_before_relaxing": "Pt, Ti₂Sn₂ at 1.5 Å", "on_the_relaxed_bare_face": "each element's outermost atom lies at a depth of 0.0 Å for Pt, 1.0 Å for Sn and 1.3 Å for Ti", "hse06_gap_eV": 1.21, "r2scan_rvv10_gap_without_spin_orbit_coupling_eV": 0.99, "spin_orbit_coupling_included": true, "bare_ionisation_energy_eV": 4.86, "bare_electron_affinity_eV": 3.65}, "film": {"formula": "Pd", "space_group": "Fm-3m", "lattice_lengths_A": [3.897, 3.897, 3.897], "face": "(100)", "cells_in_the_ending": 1, "outer_planes_before_relaxing": "Pd, Pd at 1.9 Å", "note": "The lattice lengths are the unstrained crystal's, and the bare levels the strained film's.", "bare_work_function_eV": 5.18}, "fit": "5 cells of Pd(100) on 2 of TiPtSn(100), with [031] along [001], in 38.2 Å² and 78 atoms; the film is strained by +0.3% and +0.3% in the plane and −0.3% along its normal", "values": {"electron_barrier_eV": 0.82, "hole_barrier_eV": 0.39, "work_of_separation_J_per_m2": 3.73, "shortest_distance_across_A": 2.59, "interface_dipole_eV": 0.71}, "standard_errors": {}, "definitions": {"electron_barrier_eV": "The substrate's conduction edge less the Fermi level.", "hole_barrier_eV": "The Fermi level less the substrate's valence edge.", "work_of_separation_J_per_m2": "The energy to part the interface into two relaxed slabs, with the film still strained.", "shortest_distance_across_A": "The shortest distance between an atom of the substrate and one of the film.", "interface_dipole_eV": "How far joining raises the film's levels against the substrate's, from where a common vacuum level puts them."}, "search": ["the learned potential PET-MAD, with D3's dispersion, relaxed 32 placings, and has a work of separation of 3.86 J/m² for this one", "TiPtSn(100) is made neutral by a partly filled outer plane, and ends, before relaxing and in 2 cells of its face, in Pt, Ti₂Sn₂ at 1.5 Å"], "other_endings": [], "bonding": "shortest distance across 2.59 Å (Pd–Pt, the film's atom first); contacts within 1.17 times their covalent radii and 0.7 Å of both atoms' shortest: Pd–Pt 10.5 per nm² at 2.59 Å, Pd–Sn 10.5 per nm² at 2.63–2.78 Å, Pd–Ti 10.5 per nm² at 2.68–2.70 Å", "structure": {"cell_A": [[4.369, 4.369, 0.0], [-4.369, 4.369, 0.0], [0.0, 0.0, 48.0]], "symbols": "Pt Ti Sn Ti Sn Pt Pt Ti Sn Ti Sn Pt Pt Ti Sn Ti Sn Pt Pt Ti Sn Ti Sn Pt Pt Ti Sn Ti Sn Pt Pt Ti Sn Ti Sn Pt Pt Ti Sn Ti Sn Pt Pt Ti Sn Ti Sn Pt Pd Pd Pd Pd Pd Pd Pd Pd Pd Pd Pd Pd Pd Pd Pd Pd Pd Pd Pd Pd Pd Pd Pd Pd Pd Pd Pd Pd Pd Pd", "substrate_atoms": 48, "positions_from_the_learned_potential_A": [[-0.01, 6.55, 6.53], [-2.09, 6.55, 7.83], [-0.01, 4.06, 7.49], [2.08, 6.55, 7.83], [-0.0, 0.3, 7.5], [-2.19, 4.37, 9.22], [2.18, 4.37, 9.22], [-0.0, 0.0, 10.73], [2.19, 6.55, 10.79], [-0.0, 4.37, 10.73], [-2.18, 6.55, 10.79], [0.0, 6.55, 12.3], [0.0, 2.18, 12.3], [2.18, 2.18, 13.85], [0.0, 4.37, 13.85], [2.18, 6.55, 13.85], [0.0, 0.0, 13.85], [-2.18, 4.37, 15.39], [2.18, 4.37, 15.39], [-4.37, 4.37, 16.94], [2.18, 6.55, 16.94], [0.0, 4.37, 16.94], [2.18, 2.18, 16.94], [0.0, 6.55, 18.48], [0.0, 2.18, 18.48], [2.18, 2.18, 20.03], [0.0, 4.37, 20.03], [-2.18, 2.18, 20.03], [0.0, 0.0, 20.03], [-2.18, 4.37, 21.57], [2.18, 4.37, 21.57], [-4.37, 4.37, 23.12], [2.18, 6.55, 23.12], [0.0, 4.37, 23.12], [2.18, 2.18, 23.12], [0.0, 6.55, 24.66], [0.0, 2.18, 24.66], [-2.18, 6.56, 26.19], [0.0, 4.37, 26.2], [2.18, 6.55, 26.19], [-4.36, 4.37, 26.2], [-2.18, 4.37, 27.74], [2.19, 4.37, 27.71], [-4.35, 4.36, 29.34], [2.08, 6.55, 29.26], [-0.01, 4.39, 29.33], [-2.06, 6.56, 29.25], [0.01, 2.19, 30.45], [-1.76, 5.69, 41.47], [1.73, 3.06, 39.56], [-1.76, 5.69, 37.64], [1.72, 3.07, 35.7], [-1.75, 5.7, 33.79], [1.99, 3.08, 31.86], [0.86, 4.81, 41.47], [-0.02, 6.56, 39.56], [0.86, 4.81, 37.64], [-0.01, 6.56, 35.73], [0.83, 4.82, 33.79], [0.01, 6.55, 30.9], [-2.64, 3.06, 41.47], [-3.51, 4.81, 39.56], [-2.64, 3.07, 37.64], [-3.51, 4.83, 35.71], [-2.64, 3.05, 33.8], [-3.51, 4.56, 31.84], [-0.01, 2.19, 41.47], [-0.89, 3.94, 39.56], [-0.02, 2.19, 37.64], [-0.89, 3.93, 35.71], [-0.0, 2.2, 33.67], [-0.89, 4.19, 31.82], [3.48, 3.94, 41.47], [2.61, 5.69, 39.56], [3.48, 3.94, 37.64], [2.62, 5.69, 35.71], [3.51, 3.94, 33.81], [2.4, 5.68, 31.88]], "relaxed_positions_A": [[-0.01, 6.55, 6.53], [-2.09, 6.55, 7.83], [-0.01, 4.06, 7.49], [2.08, 6.55, 7.83], [-0.0, 0.3, 7.5], [-2.19, 4.37, 9.22], [2.18, 4.37, 9.22], [0.0, 0.0, 10.73], [2.19, 6.55, 10.79], [-0.0, 4.37, 10.73], [-2.18, 6.55, 10.79], [0.0, 6.55, 12.3], [0.0, 2.18, 12.3], [2.18, 2.18, 13.85], [0.0, 4.37, 13.85], [2.18, 6.55, 13.85], [0.0, 0.0, 13.85], [-2.18, 4.37, 15.39], [2.18, 4.37, 15.39], [-4.37, 4.37, 16.94], [2.18, 6.55, 16.94], [0.0, 4.37, 16.94], [2.18, 2.18, 16.94], [0.0, 6.55, 18.48], [0.0, 2.18, 18.48], [2.18, 2.18, 20.03], [0.0, 4.37, 20.03], [-2.18, 2.18, 20.03], [0.0, 0.0, 20.03], [-2.18, 4.37, 21.57], [2.18, 4.37, 21.57], [-4.37, 4.37, 23.12], [2.18, 6.55, 23.12], [0.0, 4.37, 23.12], [2.18, 2.18, 23.12], [0.0, 6.55, 24.66], [0.0, 2.18, 24.66], [-2.18, 6.55, 26.2], [-0.0, 4.37, 26.2], [2.18, 6.56, 26.2], [-4.37, 4.37, 26.2], [-2.18, 4.37, 27.74], [2.19, 4.37, 27.72], [-4.35, 4.37, 29.32], [2.06, 6.55, 29.27], [-0.01, 4.37, 29.32], [-2.06, 6.56, 29.26], [0.0, 2.19, 30.45], [-1.75, 5.69, 41.5], [1.74, 3.07, 39.59], [-1.75, 5.69, 37.67], [1.73, 3.07, 35.73], [-1.74, 5.71, 33.82], [1.97, 3.08, 31.88], [0.87, 4.81, 41.5], [-0.01, 6.56, 39.59], [0.87, 4.81, 37.67], [-0.01, 6.56, 35.76], [0.85, 4.82, 33.82], [0.0, 6.55, 30.9], [-2.63, 3.07, 41.5], [-3.5, 4.81, 39.59], [-2.63, 3.07, 37.67], [-3.5, 4.83, 35.73], [-2.64, 3.05, 33.82], [-3.5, 4.57, 31.85], [-0.01, 2.19, 41.5], [-0.88, 3.94, 39.59], [-0.01, 2.19, 37.67], [-0.88, 3.92, 35.73], [-0.0, 2.19, 33.67], [-0.89, 4.18, 31.85], [3.49, 3.94, 41.5], [2.61, 5.69, 39.59], [3.49, 3.94, 37.67], [2.62, 5.69, 35.73], [3.51, 3.93, 33.83], [2.4, 5.68, 31.89]], "largest_force_eV_per_A": 0.022}, "notes_on_the_results": {"warnings": ["The slab of TiPtSn carries a field, by which its levels are put 0.15 eV higher at the interface than in its middle. The values are less sure for that.", "Alone, the slab of TiPtSn has states deep in its gap, as a face that isn't fully reconstructed does. Its bare levels, the dipole and the work may therefore be far from a real surface's, and so may the line-up where the crystals hardly bond."]}, "run_times": ["structure search with the learned potential PET-MAD and D3 (78 atoms): 166 s on 16 vCPUs (AMD EPYC).", "r²SCAN+rVV10 potentials and edges of a bulk crystal in our DFT code (3 atoms): 5 s on 16 vCPUs (AMD EPYC).", "HSE06 band edges of a bulk crystal in our DFT code (3 atoms): 8 s on 16 vCPUs (AMD EPYC).", "r²SCAN+rVV10 relaxation of a slab in our DFT code, 3 runs (30 to 78 atoms): 38 to 319 s each on 16 vCPUs (AMD EPYC).", "r²SCAN+rVV10 single point of a slab in our DFT code, 3 runs (30 to 78 atoms): 59 to 278 s each on 16 vCPUs (AMD EPYC)."]}